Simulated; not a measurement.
{"series": "Adsorption of compounds of Co on hydroxylated monoclinic ZrO₂(-111), with 4.5 bridging OH per nm²", "what_changes": "the ligands", "about": "These values are gathered from the members' own records, and the series may have further members that aren't given here. A pair of members is compared in the methods that have both. The methods disagree on it if two put it in opposite orders, each by more than any stated margin, and it's otherwise too close to tell if one is within that margin. Signs are counted likewise. A percentage is null where the mean size is within the margin. Agreement between methods doesn't show that they're right.", "quantities": [{"quantity": "adsorption energy, in eV", "methods_and_checks": ["Plane-wave PAW DFT, with one adsorbate in a periodic slab's cell. A learned potential proposed the poses, r²SCAN+rVV10 relaxed the best, and the other functionals took its lowest structure, which they relaxed again on metals and left as it was elsewhere, so another form may be lower in them. Each value is for the lowest structure found in which the adsorbate stays whole, counted from the clean slab and the free adsorbate, and is negative for binding. A member that reacted in every start, or in effect in its lowest structure, is missing. Reactions weren't searched for and no barrier was calculated, so a member with no remark on a lower product may be only metastable too. Members can also differ in their cell, as each one's coverage shows, and unlike surfaces in their slab's thickness and in how fully they're ended."], "members": [{"member": "Co(CO)3(NO)", "note": "0.8 per nm²; O bonded to the surface's Zr at 2.65 Å; its class is unchecked against measurements", "r²SCAN+rVV10": -0.64, "rev-vdW-DF2": -0.45, "RPBE-D3": -0.42, "HSE06-D3": -0.68, "ωB97M-V": -0.65}, {"member": "CoCp(CO)2", "note": "0.8 per nm²; O bonded to the surface's Zr at 2.68 Å, hydrogen-bonded; its class is unchecked against measurements", "r²SCAN+rVV10": -0.95, "rev-vdW-DF2": -0.71, "RPBE-D3": -0.69, "HSE06-D3": -0.99, "ωB97M-V": -0.93}, {"member": "CoCp2", "note": "0.8 per nm²; C bonded to the surface's Zr at 2.80 Å; its class is unchecked against measurements", "r²SCAN+rVV10": -0.94, "rev-vdW-DF2": -0.78, "RPBE-D3": -0.82, "HSE06-D3": -1.03, "ωB97M-V": -0.98}], "agreement": {"margin": 0.05, "all methods": {"on_each_member's_sign": {"agree": 3, "disagree": 0}, "on_each_pair's_order": {"agree": 2, "disagree": 0, "too_close_to_tell": 1}}, "rev-vdW-DF2 against r²SCAN+rVV10": {"on_each_member's_sign": {"agree": 3, "disagree": 0}, "on_each_pair's_order": {"agree": 2, "disagree": 0, "too_close_to_tell": 1}, "mean_difference": 0.197, "mean_absolute_difference_as_percent_of_the_mean_size": 23.3, "mean_absolute_difference_in_changes_between_members_as_percent_of_their_mean_size": 25.8}, "RPBE-D3 against r²SCAN+rVV10": {"on_each_member's_sign": {"agree": 3, "disagree": 0}, "on_each_pair's_order": {"agree": 2, "disagree": 0, "too_close_to_tell": 1}, "mean_difference": 0.2, "mean_absolute_difference_as_percent_of_the_mean_size": 23.7, "mean_absolute_difference_in_changes_between_members_as_percent_of_their_mean_size": 45.2}, "HSE06-D3 against r²SCAN+rVV10": {"on_each_member's_sign": {"agree": 3, "disagree": 0}, "on_each_pair's_order": {"agree": 2, "disagree": 0, "too_close_to_tell": 1}, "mean_difference": -0.0567, "mean_absolute_difference_as_percent_of_the_mean_size": 6.7, "mean_absolute_difference_in_changes_between_members_as_percent_of_their_mean_size": 16.1}, "ωB97M-V against r²SCAN+rVV10": {"on_each_member's_sign": {"agree": 3, "disagree": 0}, "on_each_pair's_order": {"agree": 2, "disagree": 0, "too_close_to_tell": 1}, "mean_difference": -0.01, "mean_absolute_difference_as_percent_of_the_mean_size": 2.8, "mean_absolute_difference_in_changes_between_members_as_percent_of_their_mean_size": 19.4}}}]}